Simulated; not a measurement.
{"material": "amorphous Al₂₉Si₂₈Y₂₆Ta₁₇ oxide", "family": "silicate, aluminate and oxynitride glasses", "design": {"Al": 29, "Mg": 0, "Sr": 0, "La": 0, "Y": 26, "Sc": 0, "Ta": 17, "Ti": 0, "nitrogen": 0}, "nominal_atomic_percent": {"Al": 10.32, "Si": 9.96, "Y": 9.25, "Ta": 6.05, "O": 64.41}, "method": "One small cell of this glass, which a learned potential quenched from the melt. r²SCAN in the DFT code relaxed the atoms without spin, in a cell whose volume the potential had set, and HSE06 was run on the result. A gap lies between a cell's highest filled and lowest empty levels at Γ, so tail and defect states count. The formation energy is from the elements' crystals and O₂ and N₂ molecules, with no correction. The quench is many orders of magnitude faster than any real melt's, and the glass has no hydrogen or pores, so a deposited film may be denser or lighter. This composition may crystallise or unmix when it is really melted.", "check_against_measurements": "None of these values has been checked against measurements.", "atoms_in_the_cell": {"Al": 8, "O": 50, "Si": 8, "Ta": 4, "Y": 8}, "shows_crystalline_order": false, "formation_energy_ev_per_atom": -3.236, "r2scan_gap_ev": 3.568, "hse06_gap_ev": 4.762, "relaxation": {"converged": true, "steps": 8, "energy_change_ev": -0.16, "largest_force_left_ev_per_angstrom": 0.026}, "structure_from_the_learned_potential": {"cubic_cell_side_angstrom": 10.154, "positions_angstrom": {"Al": [[7.672, 2.794, 4.125], [0.661, 3.014, 4.559], [9.104, 5.118, 5.862], [4.412, 9.954, 6.928], [6.342, 0.278, 9.229], [1.273, 0.531, 6.295], [3.034, 1.259, 8.808], [6.061, 4.289, 5.888]], "O": [[4.644, 6.116, 8.441], [9.409, 7.153, 3.411], [1.922, 2.184, 5.583], [1.7, 6.693, 6.947], [1.956, 8.143, 9.279], [5.887, 2.954, 4.604], [9.966, 6.015, 1.065], [1.426, 9.779, 4.757], [8.926, 4.869, 7.568], [1.185, 1.918, 3.07], [5.183, 0.548, 5.502], [2.757, 0.331, 7.223], [9.215, 2.5, 4.843], [9.253, 8.66, 1.257], [6.937, 1.66, 0.003], [5.004, 4.636, 1.048], [2.65, 6.688, 3.711], [4.17, 3.786, 6.164], [6.696, 3.501, 7.323], [6.162, 9.335, 0.473], [1.911, 9.482, 2.27], [6.883, 7.359, 8.182], [7.217, 4.431, 9.724], [7.336, 0.928, 3.819], [2.293, 4.978, 1.364], [4.699, 8.28, 6.858], [7.494, 6.748, 1.793], [8.928, 6.958, 5.912], [5.023, 2.007, 1.664], [3.479, 0.915, 3.538], [9.986, 9.699, 6.744], [7.659, 4.65, 4.898], [3.212, 3.01, 9.119], [4.301, 7.278, 1.414], [5.374, 5.793, 3.548], [1.07, 1.332, 8.858], [2.983, 0.638, 0.334], [9.71, 7.635, 8.458], [5.867, 6.062, 6.079], [9.573, 1.092, 0.636], [5.89, 9.028, 3.394], [1.297, 5.594, 9.14], [0.494, 4.769, 5.011], [0.571, 3.463, 0.341], [7.593, 3.159, 2.365], [7.607, 9.879, 8.167], [3.451, 3.719, 3.394], [4.839, 0.629, 8.426], [7.286, 8.943, 5.529], [8.898, 2.634, 8.713]], "Si": [[0.946, 5.057, 0.49], [5.516, 6.999, 7.352], [9.074, 7.148, 1.837], [1.108, 7.113, 8.4], [6.407, 9.993, 4.613], [7.911, 3.87, 8.303], [1.878, 0.458, 3.43], [10.075, 2.164, 9.676]], "Ta": [[3.823, 5.822, 2.58], [4.006, 2.526, 4.7], [8.536, 8.577, 7.183], [6.351, 3.203, 1.0]], "Y": [[0.963, 9.598, 0.295], [0.957, 7.233, 4.873], [7.818, 0.213, 1.658], [7.112, 6.9, 4.183], [6.054, 6.591, 0.126], [4.292, 9.518, 1.757], [3.086, 4.733, 7.831], [2.995, 2.763, 1.301]]}}, "structure_relaxed_by_dft": {"cubic_cell_side_angstrom": 10.154, "positions_angstrom": {"Al": [[7.694, 2.776, 4.157], [0.658, 3.026, 4.557], [9.102, 5.121, 5.885], [4.412, 9.941, 6.933], [6.344, 0.312, 9.229], [1.253, 0.567, 6.301], [3.039, 1.261, 8.796], [6.062, 4.3, 5.886]], "O": [[4.641, 6.073, 8.422], [9.384, 7.2, 3.402], [1.906, 2.219, 5.608], [1.69, 6.71, 6.935], [1.947, 8.143, 9.272], [5.874, 2.953, 4.594], [9.988, 6.033, 1.073], [1.394, 9.812, 4.763], [8.919, 4.849, 7.577], [1.183, 1.932, 3.071], [5.206, 0.538, 5.517], [2.753, 0.331, 7.212], [9.236, 2.47, 4.887], [9.245, 8.658, 1.23], [6.955, 1.685, 0.015], [5.013, 4.622, 1.084], [2.629, 6.677, 3.635], [4.166, 3.799, 6.155], [6.676, 3.486, 7.314], [6.154, 9.413, 0.503], [1.924, 9.499, 2.284], [6.861, 7.351, 8.192], [7.216, 4.409, 9.724], [7.346, 0.924, 3.85], [2.291, 4.945, 1.346], [4.685, 8.266, 6.869], [7.494, 6.732, 1.772], [8.929, 6.946, 5.909], [5.044, 1.992, 1.682], [3.464, 0.934, 3.58], [9.969, 9.708, 6.742], [7.669, 4.614, 4.912], [3.224, 3.014, 9.126], [4.331, 7.287, 1.392], [5.351, 5.802, 3.551], [1.064, 1.341, 8.84], [2.988, 0.652, 0.332], [9.709, 7.639, 8.446], [5.888, 6.069, 6.08], [9.583, 1.109, 0.637], [5.922, 9.026, 3.403], [1.3, 5.594, 9.124], [0.472, 4.789, 4.989], [0.528, 3.468, 0.293], [7.6, 3.123, 2.38], [7.627, 9.856, 8.215], [3.455, 3.726, 3.415], [4.839, 0.637, 8.42], [7.299, 8.937, 5.559], [8.869, 2.585, 8.659]], "Si": [[0.938, 5.044, 0.47], [5.507, 6.985, 7.355], [9.061, 7.152, 1.824], [1.108, 7.116, 8.391], [6.424, 9.981, 4.634], [7.895, 3.85, 8.296], [1.867, 0.472, 3.44], [10.046, 2.156, 9.64]], "Ta": [[3.846, 5.844, 2.54], [4.018, 2.542, 4.697], [8.541, 8.578, 7.202], [6.357, 3.196, 1.027]], "Y": [[0.974, 9.613, 0.298], [0.936, 7.195, 4.849], [7.837, 0.232, 1.674], [7.142, 6.908, 4.2], [6.085, 6.514, 0.083], [4.317, 9.536, 1.784], [3.062, 4.723, 7.821], [3.009, 2.753, 1.284]]}}, "run_times": ["a learned potential's quench at 7 K/ps in LAMMPS, 4 melts to a run, 4 runs (399 atoms): 3,452 to 3,499 s each on 4 vCPUs (AMD EPYC).", "a learned potential's quench of 6 small cells in LAMMPS (79 atoms): 179 s on 4 vCPUs (AMD EPYC).", "r²SCAN relaxation, 6 runs (78 to 81 atoms): 32 to 121 s each on 16 vCPUs (AMD EPYC, Intel Xeon).", "r²SCAN single point, 6 runs (78 to 81 atoms): 6 to 10 s each on 16 vCPUs (AMD EPYC).", "HSE06 single point, 6 runs (78 to 81 atoms): 15 to 25 s each on 16 vCPUs (AMD EPYC, Intel Xeon)."]}